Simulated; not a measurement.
{"formula": "Ra(H2PO2)2", "space_group": "Ccce", "property": "orbital make-up of the electronic states", "method": {"name": "r²SCAN+rVV10, with Löwdin's projections of the states", "program": "our DFT code", "known_error": "In our tests on 61 crystals, our DFT code and VASP agreed within 0.05 eV on a centre and 1 point on a share nine times in ten, but another choice of orbitals often changes a share by 10 to 60% of itself, and typically moves a centre by 0.1 eV, or by 0.3 for an early metal's d and 0.7 for a metal's p."}, "notes": ["Our DFT code projects the states on free atoms' orbitals, made orthogonal by Löwdin's method, and our own script averages over energy, so counts and shares are approximate.", "A shell's centre is the mean energy of the middle 80% of its filled states, over all its element's atoms, and its marks are the means around their 10% and 90% points. Its count includes its share of the bonds, so a formally empty shell has one too.", "What a shell has below the lowest energy that is counted, as in the 2s bands of N, O and F, is left out, so its count can be short.", "Energies are from the valence-band top, and states are counted down to −12 eV. A shell may have gaps between its marks, so its centre is a mean and needn't be a level. Weight in a distant band can pull a mark far out, and the centre too.", "The shares of the highest filled and the lowest empty state are means over any states that are degenerate with them. Those within 0.3 eV can differ, since a flatter band nearby can outweigh that state.", "The empty d shell of Ra is projected on for the shares, and not for the counts.", "The d shell of Ra is wide enough to take in part of the neighbours' states, so its weight in the filled states can be too high.", "The values leave out spin–orbit coupling.", "The remaining notes are on the crystal's structure and ground state.", "Nearly all the compounds of Ra from which the hull is built are copies of like elements' compounds, so a missing competing phase is likelier than usual.", "The gap in r²SCAN+rVV10 is typically 20 to 30% too narrow, by our tests."], "caution": "Some of these results are doubtful; see the notes after them.", "structure": {"origin_choice": 2, "cell": {"a": 6.426, "b": 14.903, "c": 6.264}, "sites": [["Ra", "4a", 0, 0.25, 0.25], ["H", "16i", 0.1171, 0.0388, 0.6213], ["P", "8f", 0, 0.5978, 0.25], ["O", "16i", 0.147, 0.1503, 0.8919]], "relaxed_in": "r²SCAN+rVV10", "starting_structure": "a guess, made by putting other elements into another crystal's structure, with its cell estimated from like compounds, by learned potentials and a fit to DFT's volumes"}, "values": {"filled_shells": {"H 1s": {"electrons_per_atom": 1.1, "centre_eV": -4.02, "lower_mark_eV": -8.8, "upper_mark_eV": -0.4}, "P 3p": {"electrons_per_atom": 1.9, "centre_eV": -4.91, "lower_mark_eV": -8.0, "upper_mark_eV": -3.3}, "O 2p": {"electrons_per_atom": 5.1, "centre_eV": -2.22, "lower_mark_eV": -5.4, "upper_mark_eV": -0.7}}, "shares_within_0.3_eV_of_the_valence_band_top_percent": {"O 2p": 56, "H 1s": 33, "P 3p": 4, "Ra 6d": 2, "the rest": 5}, "shares_within_0.3_eV_of_the_conduction_band_bottom_percent": {"P 3p": 23, "Ra 6d": 11, "O 2p": 4, "H 1s": 1, "the rest": 61}, "shares_of_the_highest_filled_state_percent": {"O 2p": 55, "H 1s": 34, "P 3p": 4, "Ra 6d": 1, "the rest": 6}, "shares_of_the_lowest_empty_state_percent": {"P 3p": 22, "Ra 6d": 9, "O 2p": 2, "H 1s": 1, "the rest": 66}}, "ground_state": {"method": "r²SCAN+rVV10", "program": "our DFT code", "energy_above_hull_meV_per_atom": 59, "magnetic_order": "none"}, "notes_on_the_results": {"notes": ["The rest of the states lies in shells that aren't named, such as most elements' outer s, or in no orbital, as between the atoms. At the conduction-band bottom it is so large that the named shells are a poor description. Most metals' empty p shells aren't projected on, so their neighbours' counts and shares take in part of that weight."]}, "run_times": {"this_property": ["Our DFT code, r²SCAN+rVV10 single point with density of states, 2 runs (22 atoms, 100 k-points, 900-point k-mesh for the density of states): 18 to 81 s each on 16 vCPUs.", "Of these, the runs added for the analysis of the shells (methods run: r²SCAN+rVV10) used 22 vCPU-minutes.", "Of these, the runs added for the analysis of the band edges (methods run: r²SCAN+rVV10) used 4.8 vCPU-minutes.", "A calculation may also rest on runs that weren't added for it."]}}